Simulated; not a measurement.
{"material": "amorphous Si₄₂Al₃₅Y₂₃ oxynitride with 11% N", "family": "silicate, aluminate and oxynitride glasses", "design": {"Al": 35, "Mg": 0, "Sr": 0, "La": 0, "Y": 23, "Sc": 0, "Ta": 0, "Ti": 0, "nitrogen": 11}, "nominal_atomic_percent": {"Si": 16.02, "Al": 13.35, "Y": 8.78, "O": 55.04, "N": 6.8}, "method": "One small cell of this glass, which a learned potential quenched from the melt. r²SCAN in the DFT code relaxed the atoms without spin, in a cell whose volume the potential had set, and HSE06 was run on the result. A gap lies between a cell's highest filled and lowest empty levels at Γ, so tail and defect states count. The formation energy is from the elements' crystals and O₂ and N₂ molecules, with no correction. The quench is many orders of magnitude faster than any real melt's, and the glass has no hydrogen or pores, so a deposited film may be denser or lighter. This composition may crystallise, unmix or lose nitrogen when it is really melted.", "check_against_measurements": "None of these values has been checked against measurements.", "atoms_in_the_cell": {"Al": 11, "N": 6, "O": 44, "Si": 13, "Y": 7}, "shows_crystalline_order": false, "formation_energy_ev_per_atom": -2.932, "r2scan_gap_ev": 3.56, "hse06_gap_ev": 4.472, "relaxation": {"converged": true, "steps": 7, "energy_change_ev": -0.105, "largest_force_left_ev_per_angstrom": 0.05}, "structure_from_the_learned_potential": {"cubic_cell_side_angstrom": 10.155, "positions_angstrom": {"Al": [[6.759, 2.503, 1.856], [0.162, 2.004, 8.874], [6.278, 4.468, 4.381], [8.682, 9.388, 9.244], [8.243, 0.347, 4.174], [6.348, 9.48, 5.866], [1.047, 0.133, 3.677], [3.716, 6.614, 3.975], [7.997, 8.658, 1.456], [8.955, 3.252, 3.162], [3.107, 6.482, 9.593]], "N": [[0.201, 1.276, 7.132], [3.03, 3.863, 1.174], [8.768, 9.963, 2.412], [4.616, 8.122, 3.33], [4.183, 9.537, 0.791], [0.83, 1.384, 2.272]], "O": [[2.842, 1.211, 7.235], [10.015, 5.584, 0.031], [4.493, 5.172, 3.123], [6.154, 1.414, 0.627], [9.007, 2.03, 4.386], [5.95, 8.051, 6.77], [5.414, 5.603, 7.43], [1.842, 1.34, 4.785], [6.352, 6.311, 4.489], [7.298, 3.839, 3.099], [9.306, 8.131, 0.246], [0.216, 6.85, 2.254], [1.689, 2.417, 9.515], [7.107, 8.795, 4.412], [4.471, 5.973, 0.418], [0.196, 4.325, 3.156], [9.401, 3.48, 8.594], [5.011, 0.403, 5.444], [2.255, 9.186, 3.008], [8.598, 2.419, 1.568], [7.831, 5.638, 8.637], [3.707, 6.7, 5.782], [1.772, 7.474, 0.069], [9.988, 9.688, 5.012], [4.158, 3.203, 8.873], [9.546, 0.712, 9.935], [2.05, 5.938, 3.997], [9.993, 5.849, 7.488], [6.581, 1.264, 3.328], [7.549, 0.576, 5.93], [1.701, 3.498, 6.175], [4.022, 0.932, 3.078], [7.509, 4.383, 5.7], [2.382, 5.042, 8.846], [5.054, 0.17, 8.616], [9.83, 6.279, 4.916], [8.93, 9.081, 7.561], [1.367, 8.934, 7.245], [7.085, 9.294, 10.104], [5.097, 2.949, 4.743], [5.802, 3.913, 1.157], [7.1, 7.414, 2.179], [6.733, 2.714, 7.898], [3.727, 7.515, 8.261]], "Si": [[9.354, 5.113, 8.78], [9.545, 1.023, 1.532], [4.732, 6.985, 7.044], [0.457, 5.92, 3.568], [5.576, 0.047, 0.038], [0.322, 7.013, 0.645], [4.431, 4.741, 1.521], [1.66, 1.869, 6.326], [6.255, 7.657, 3.519], [3.786, 9.428, 2.463], [2.783, 3.607, 9.65], [5.176, 1.403, 4.142], [0.064, 9.71, 6.689]], "Y": [[1.675, 5.632, 6.425], [4.898, 1.923, 7.239], [8.352, 2.552, 6.505], [7.958, 6.378, 6.336], [2.136, 2.9, 3.025], [6.093, 4.383, 9.088], [2.917, 9.605, 8.759]]}}, "structure_relaxed_by_dft": {"cubic_cell_side_angstrom": 10.155, "positions_angstrom": {"Al": [[6.752, 2.488, 1.849], [0.163, 2.01, 8.875], [6.245, 4.484, 4.328], [8.688, 9.378, 9.249], [8.228, 0.37, 4.164], [6.329, 9.508, 5.854], [1.068, 0.118, 3.703], [3.722, 6.629, 3.974], [8.0, 8.637, 1.468], [8.936, 3.274, 3.167], [3.109, 6.469, 9.598]], "N": [[0.198, 1.288, 7.133], [2.995, 3.898, 1.188], [8.759, 9.956, 2.41], [4.624, 8.127, 3.329], [4.201, 9.534, 0.799], [0.838, 1.362, 2.282]], "O": [[2.84, 1.194, 7.269], [10.021, 5.575, 0.033], [4.522, 5.178, 3.125], [6.187, 1.394, 0.61], [9.0, 2.042, 4.378], [5.904, 8.081, 6.747], [5.469, 5.628, 7.402], [1.847, 1.329, 4.813], [6.338, 6.327, 4.504], [7.286, 3.856, 3.067], [9.329, 8.131, 0.256], [0.226, 6.85, 2.259], [1.692, 2.419, 9.495], [7.1, 8.814, 4.406], [4.492, 5.947, 0.394], [0.209, 4.314, 3.158], [9.398, 3.48, 8.612], [5.008, 0.443, 5.44], [2.249, 9.164, 2.991], [8.605, 2.422, 1.577], [7.842, 5.64, 8.643], [3.696, 6.676, 5.787], [1.781, 7.457, 0.083], [10.003, 9.674, 5.03], [4.156, 3.227, 8.882], [9.555, 0.711, 9.942], [2.063, 5.937, 3.98], [9.984, 5.814, 7.477], [6.575, 1.287, 3.33], [7.544, 0.598, 5.917], [1.734, 3.487, 6.21], [4.016, 0.933, 3.073], [7.498, 4.386, 5.647], [2.369, 5.043, 8.848], [5.074, 0.172, 8.612], [9.858, 6.254, 4.918], [8.93, 9.094, 7.566], [1.359, 8.951, 7.277], [7.098, 9.262, 10.1], [5.082, 2.966, 4.719], [5.755, 3.867, 1.152], [7.098, 7.398, 2.187], [6.729, 2.766, 7.89], [3.729, 7.5, 8.261]], "Si": [[9.357, 5.106, 8.785], [9.541, 1.02, 1.546], [4.73, 6.982, 7.037], [0.474, 5.901, 3.555], [5.584, 0.035, 0.037], [0.333, 7.0, 0.648], [4.424, 4.739, 1.523], [1.672, 1.858, 6.347], [6.262, 7.663, 3.53], [3.778, 9.429, 2.468], [2.774, 3.61, 9.659], [5.168, 1.418, 4.132], [0.064, 9.723, 6.701]], "Y": [[1.646, 5.619, 6.396], [4.892, 1.957, 7.249], [8.359, 2.563, 6.494], [7.922, 6.328, 6.35], [2.134, 2.879, 3.015], [6.08, 4.404, 9.114], [2.927, 9.612, 8.755]]}}, "run_times": ["a learned potential's quench at 7 K/ps in LAMMPS, 4 melts to a run, 4 runs (401 atoms): 2,898 to 6,340 s each on 4 vCPUs (AMD EPYC).", "a learned potential's quench of 6 small cells in LAMMPS (81 atoms): 356 s on 4 vCPUs (AMD EPYC).", "r²SCAN relaxation, 6 runs (79 to 81 atoms): 26 to 71 s each on 16 vCPUs (Intel Xeon).", "r²SCAN single point, 6 runs (79 to 81 atoms): 6 to 17 s each on 16 vCPUs (Intel Xeon).", "HSE06 single point, 6 runs (79 to 81 atoms): 16 to 30 s each on 16 vCPUs (Intel Xeon)."]}